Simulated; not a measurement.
{"formula": "AgBOF2", "space_group": "P2_1/c", "property": "Bader charges", "method": {"name": "r²SCAN, with Bader's analysis of the density", "program": "our DFT code", "known_error": "In our tests on over 100 crystals, our DFT code's and VASP's mean charges of an element differed by 0.01 e in the median, and by about 0.3 e at most, in perchlorates, where our DFT code's match a calculation with all the electrons."}, "notes": ["A Bader charge is not an oxidation state: in a salt it's usually smaller, and in an alloy it also counts how the atoms share the space.", "Our own script averages the atoms' charges, and gives any maximum of the density on a bond between two like atoms of a non-metal or metalloid to those atoms.", "The remaining notes are on the crystal's structure and ground state.", "r²SCAN puts Cu's and Ag's filled d levels too high, so such a compound's gap is typically 1 to 2 eV too narrow, and can close."], "structure": {"cell": {"a": 9.39, "b": 6.569, "c": 14.519, "beta": 128.65}, "sites": [["Ag", "4e", 0.1029, 0.0763, 0.4159], ["Ag", "4e", 0.2883, 0.5699, 0.581], ["Ag", "4e", 0.3224, 0.7527, 0.843], ["B", "4e", 0.1052, 0.1066, 0.1805], ["B", "4e", 0.2976, 0.1266, 0.6881], ["B", "4e", 0.3593, 0.2437, 0.8736], ["O", "4e", 0.1873, 0.1949, 0.134], ["O", "4e", 0.2239, 0.0976, 0.3079], ["O", "4e", 0.3455, 0.0821, 0.8016], ["F", "4e", 0.0472, 0.5941, 0.6341], ["F", "4e", 0.0618, 0.7144, 0.3635], ["F", "4e", 0.1994, 0.5477, 0.1113], ["F", "4e", 0.3431, 0.1593, 0.9578], ["F", "4e", 0.4569, 0.146, 0.6972], ["F", "4e", 0.4602, 0.669, 0.0565]], "relaxed_in": "r²SCAN", "starting_structure": "a guess, made by putting other elements into another crystal's structure, and relaxing or resizing it with learned potentials"}, "values": {"mean_charges_e": {"Ag": 0.8, "B": 2.47, "O": -1.57, "F": -0.85}, "mean_basin_volumes_Å3": {"Ag": 19.0, "B": 1.1, "O": 12.5, "F": 12.9}}, "ground_state": {"method": "r²SCAN", "program": "our DFT code", "energy_above_hull_meV_per_atom": 0, "magnetic_order": "none"}, "run_times": {"this_property": ["Our DFT code, r²SCAN single point with Bader charges (60 atoms, 60 k-points): 63 s on 16 vCPUs (Intel Xeon)."]}}